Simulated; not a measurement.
{"material": "I-42d AgInSe₂(110) on R3m Sb₂TeSe₂(0001)", "family": "junctions of semiconductors and insulators", "design": {"substrate": "Sb2TeSe2", "film": "AgInSe2", "fit": 1}, "method": "One abrupt interface between two stoichiometric slabs in vacuum, at 0 K, with the film strained to the substrate. Indices are on the axes of each space group's standard setting. Each crystal was relaxed beforehand in r²SCAN+rVV10 in VASP. The learned potential PET-MAD ranked its faces and endings, and with D3 chose the arrangement, and but for magnetic metals and some other magnets set the film's thinning and inner displacements and each slab's far face, which DFT holds as they are. r²SCAN+rVV10 in our DFT code (PAW, 480 eV, dipole correction) relaxed up to 6 Å on each side of the interface, and the same atoms of each slab alone, for up to three pairs of endings. The values are those of the pair with the highest work of separation less the cost of its two cuts, which is the potential's less what the bare slabs gain in DFT. Band edges are those of the unstrained bulk crystals in HSE06, plus any spin–orbit shift, lined up by the atoms' potentials in each slab's middle, and followed to the interface along any field there. The spin–orbit shifts of Sb₂TeSe₂ are HSE06's own, on that build. They're how far the whole zone's edges move, against the mean potential, when the coupling is turned on. The spin–orbit shifts of AgInSe₂ are from r²SCAN in VASP. A bare slab's levels follow its field only until a band edge reaches the Fermi level, but the dipole follows it all the way, as the joined cell's levels do.", "check_against_measurements": {"summary": "The valence offsets were compared with published measurements on 103 pairs, whatever face was measured, and the conduction offsets on 40, many of them derived from measured gaps. They were 0.91 and 0.93 eV off (root mean square). Half of the valence offsets were within 0.38 eV, but 19 missed by over 1 eV, and the worst by 3.9 eV. Sorted afterwards, those with a face that is said to be made neutral by a partly filled plane, or with a warning of a field, did no better than predicting no change, and those with a gap of over 6 eV were about 1.2 eV off. The work and the dipole are unchecked. About a fifth of the library was added after this comparison: most of its magnets, ordered alloys and semimetals, every crystal of over 24 atoms, and those with Pr, Nd or a noble gas.", "properties": {"valence offset": {"bar": "missed, with a mean error in a change of 0.92 eV, against a bar of 0.35 and 1.76 for predicting no change", "least_change_taken_as_resolved": "0.95 eV"}, "conduction offset": {"bar": "missed, with a mean error in a change of 0.70 eV, against a bar of 0.35 and 1.42 for predicting no change", "least_change_taken_as_resolved": "0.95 eV"}}}, "known_limit": "Our DFT code often warns that a k-mesh, which is shifted off Γ, lacks the crystal's symmetry. For 107 bulk crystals with that warning, the HSE06 gaps were within 0.1 eV of VASP's. Its effect on the slabs is untested.", "warnings": ["Nothing tests how far the two crystals would react in time, or whether this interface could be grown. Other faces, endings or oxygen contents can give very different values."], "caution": "Some of these results are doubtful; see the notes after them.", "substrate": {"formula": "Sb2TeSe2", "space_group": "R3m", "lattice_lengths_A": [4.113, 4.113, 29.757], "face": "(0001)", "cells_in_the_ending": 1, "outer_planes_before_relaxing": "Te, Sb at 1.8 Å", "on_the_relaxed_bare_face": "each element's outermost atom lies at a depth of 0.0 Å for Te, 1.8 Å for Sb and 3.6 Å for Se", "hse06_gap_eV": 0.33, "r2scan_rvv10_gap_without_spin_orbit_coupling_eV": 0.57, "spin_orbit_coupling_included": true, "bare_ionisation_energy_eV": null, "bare_electron_affinity_eV": null}, "film": {"formula": "AgInSe2", "space_group": "I-42d", "lattice_lengths_A": [6.128, 6.128, 11.779], "face": "(110)", "cells_in_the_ending": 1, "outer_planes_before_relaxing": "AgInSe₂, AgInSe₂ at 2.2 Å", "on_the_relaxed_bare_face": "each element's outermost atom lies at a depth of 0.0 Å for Se, 1.1 Å for In and 1.1 Å for Ag", "note": "The lattice lengths are the unstrained crystal's, and the bare levels the strained film's.", "hse06_gap_eV": 0.88, "r2scan_rvv10_gap_without_spin_orbit_coupling_eV": 0.36, "spin_orbit_coupling_included": true, "bare_ionisation_energy_eV": 5.9, "bare_electron_affinity_eV": 5.02}, "fit": "2 cells of AgInSe₂(110) on 7 of Sb₂TeSe₂(0001), with [1-1-1] along [10-10], in 102.6 Å² and 193 atoms; the film is strained by +4.0% and −3.4% in the plane and +0.3% along its normal", "values": {"valence_offset_eV": -0.68, "conduction_offset_eV": -0.13, "work_of_separation_J_per_m2": 0.22, "shortest_distance_across_A": 3.58, "interface_dipole_eV": 0.28, "alignment": "between types I and II, as the two conduction edges are nearly level"}, "standard_errors": {"valence_offset_eV": 0.2, "conduction_offset_eV": 0.2, "interface_dipole_eV": 0.2}, "definitions": {"valence_offset_eV": "The film's valence edge less the substrate's.", "conduction_offset_eV": "The film's conduction edge less the substrate's.", "work_of_separation_J_per_m2": "The energy to part the interface into two relaxed slabs, with the film still strained.", "shortest_distance_across_A": "The shortest distance between an atom of the substrate and one of the film.", "interface_dipole_eV": "How far joining raises the film's levels against the substrate's, from where a common vacuum level puts them.", "standard_errors": "Rough allowances for tied endings, a field in a slab, charge in r²SCAN's bands or a semimetal's gap on the k-mesh. They aren't statistical, and leave out the method's own error."}, "search": ["the learned potential PET-MAD, with D3's dispersion, relaxed 32 placings, and has a work of separation of 0.23 J/m² for this one", "Sb₂TeSe₂ ends, before relaxing and in one cell of its face, in Te, Sb at 1.8 Å", "AgInSe₂ ends, before relaxing and in one cell of its face, in AgInSe₂, AgInSe₂ at 2.2 Å"], "other_endings": [], "bonding": "shortest distance across 3.58 Å (Se–Te, the film's atom first); contacts within 1.17 times their covalent radii and 0.7 Å of both atoms' shortest: none", "structure": {"cell_A": [[0.0, 7.125, 0.0], [-14.397, -3.562, 0.0], [0.0, 0.0, 67.2]], "symbols": "Se Sb Se Sb Te Se Sb Se Sb Te Se Sb Se Sb Te Se Sb Se Sb Te Se Sb Se Sb Te Se Sb Se Sb Te Se Sb Se Sb Te Se Sb Se Sb Te Se Sb Se Sb Te Se Sb Se Sb Te Se Sb Se Sb Te Se Sb Se Sb Te Se Sb Se Sb Te Se Sb Se Sb Te Se Sb Se Sb Te Se Sb Se Sb Te Se Sb Se Sb Te Se Sb Se Sb Te Se Sb Se Sb Te Se Sb Se Sb Te Se Sb Se Sb Te Se Ag In Se Se Ag In Se Se Ag In Se Se Ag In Se Se Ag In Se Se Ag In Se Se Ag In Se Se Ag In Se Se Ag In Se Se Ag In Se Se Ag In Se Se Ag In Se Se Ag In Se Se Ag In Se Se Ag In Se Se Ag In Se Se Ag In Se Se Ag In Se Se Ag In Se Se Ag In Se Se Ag In Se Se Ag In Se", "substrate_atoms": 105, "positions_from_the_learned_potential_A": [[-12.34, 2.37, 7.43], [-10.28, 3.56, 8.93], [-10.28, 1.19, 10.76], [-12.34, 2.37, 12.61], [-12.34, 0.0, 14.38], [-10.28, 1.19, 17.37], [-12.34, 2.37, 18.87], [-12.34, 0.0, 20.68], [-10.28, 1.19, 22.53], [-12.34, 2.37, 24.3], [-12.34, 0.0, 27.29], [-10.28, 1.19, 28.79], [-12.33, 2.38, 30.62], [-8.22, -0.0, 32.52], [-10.34, 1.16, 34.23], [-8.22, 2.37, 7.43], [-6.17, 3.56, 8.93], [-6.16, 1.19, 10.76], [-8.23, 2.37, 12.61], [-8.23, 0.0, 14.38], [-6.17, 1.19, 17.37], [-8.23, 2.37, 18.87], [-8.23, 0.0, 20.68], [-6.17, 1.19, 22.53], [-8.23, 2.37, 24.3], [-8.23, 0.0, 27.29], [-6.17, 1.19, 28.79], [-8.23, 2.37, 30.62], [-4.12, 0.02, 32.42], [-6.12, 1.18, 34.23], [-10.28, -1.19, 7.43], [-8.22, -0.0, 8.93], [-8.22, 4.75, 10.76], [-10.28, -1.19, 12.61], [-10.28, 3.56, 14.38], [-8.23, 4.75, 17.37], [-10.28, -1.19, 18.87], [-10.28, 3.56, 20.68], [-8.23, 4.75, 22.53], [-10.28, -1.19, 24.3], [-10.28, 3.56, 27.29], [-8.23, 4.75, 28.79], [-10.27, -1.2, 30.61], [-6.16, 3.57, 32.5], [-8.23, 4.74, 34.28], [-4.11, 2.37, 7.43], [-2.05, 3.56, 8.93], [-2.05, 1.19, 10.76], [-4.11, 2.37, 12.61], [-4.11, 0.0, 14.38], [-2.06, 1.19, 17.37], [-4.11, 2.37, 18.87], [-4.11, 0.0, 20.68], [-2.06, 1.19, 22.53], [-4.11, 2.37, 24.3], [-4.11, 0.0, 27.29], [-2.06, 1.19, 28.79], [-4.13, 2.4, 30.58], [-0.02, 7.12, 32.47], [-2.09, 1.24, 34.18], [-6.17, -1.19, 7.43], [-4.11, -0.0, 8.93], [-4.11, 4.75, 10.76], [-6.17, -1.19, 12.61], [-6.17, 3.56, 14.38], [-4.11, 4.75, 17.37], [-6.17, -1.19, 18.87], [-6.17, 3.56, 20.68], [-4.11, 4.75, 22.53], [-6.17, -1.19, 24.3], [-6.17, 3.56, 27.29], [-4.11, 4.75, 28.79], [-6.19, -1.19, 30.61], [-2.06, 3.57, 32.43], [-4.07, 4.8, 34.18], [-14.39, -1.19, 7.43], [-12.34, -0.0, 8.93], [-12.33, -2.37, 10.76], [-14.4, -1.19, 12.61], [-14.4, -3.56, 14.38], [-12.34, -2.37, 17.37], [-0.0, 2.37, 18.87], [-14.4, -3.56, 20.68], [-12.34, -2.37, 22.53], [-14.4, -1.19, 24.3], [-14.4, -3.56, 27.29], [-12.34, -2.37, 28.79], [-0.01, 2.36, 30.58], [-10.3, 3.55, 32.49], [-12.38, -2.4, 34.21], [-2.05, 5.94, 7.43], [-14.39, 3.56, 8.93], [-14.39, 1.19, 10.76], [-2.06, 5.94, 12.61], [-2.06, 3.56, 14.38], [-14.4, 1.19, 17.37], [-2.06, 5.94, 18.87], [-2.06, 3.56, 20.68], [-14.4, 1.19, 22.53], [-2.06, 5.94, 24.3], [-2.06, 3.56, 27.29], [-0.0, 4.75, 28.79], [-2.06, 5.95, 30.55], [-12.35, -0.01, 32.46], [-0.01, 4.72, 34.21], [-1.28, 6.7, 59.77], [-0.14, 1.62, 58.64], [-3.5, 6.26, 58.71], [-11.97, -1.27, 59.24], [-12.15, 2.32, 57.11], [-0.53, 5.95, 57.39], [-3.94, 2.92, 57.08], [-1.34, 3.33, 57.06], [-12.11, -1.23, 54.97], [-3.85, -0.54, 54.92], [-0.32, 2.16, 54.97], [-1.21, -0.3, 54.96], [-1.23, 3.26, 52.81], [-3.87, 3.04, 52.8], [-0.33, 5.7, 52.76], [-12.11, 2.36, 52.76], [-1.31, -0.31, 50.63], [-0.27, 2.15, 50.6], [-3.93, -0.53, 50.63], [-12.02, -1.2, 50.59], [-12.02, 2.37, 48.46], [-0.27, 5.71, 48.45], [-3.92, 3.03, 48.42], [-1.31, 3.25, 48.42], [-12.11, -1.2, 46.28], [-3.87, -0.52, 46.25], [-0.33, 2.14, 46.28], [-1.23, 6.82, 46.24], [-1.23, 3.26, 44.11], [-3.87, 3.04, 44.1], [-0.33, 5.7, 44.07], [-12.11, 2.36, 44.07], [-1.34, -0.27, 41.95], [-0.25, 2.2, 41.87], [-3.96, -0.55, 41.94], [-12.0, -1.2, 41.9], [-12.09, 2.43, 39.82], [-0.45, 6.05, 39.62], [-3.85, 2.97, 39.75], [-1.27, 3.39, 39.72], [-12.03, -1.2, 37.65], [-10.57, 1.07, 38.22], [-0.06, 1.69, 38.23], [-1.0, 6.74, 37.17], [-8.48, 1.36, 59.77], [-7.34, 3.4, 58.64], [-10.7, 0.91, 58.71], [-4.77, 4.07, 59.24], [-4.95, 0.53, 57.11], [-7.73, 0.61, 57.39], [-11.14, -2.42, 57.08], [-8.54, -2.02, 57.06], [-4.91, 4.12, 54.97], [-11.05, 1.24, 54.92], [-7.52, 3.94, 54.97], [-8.41, 1.49, 54.96], [-8.43, 5.04, 52.81], [-11.07, -2.3, 52.8], [-7.52, 0.36, 52.76], [-4.91, 0.58, 52.76], [-8.51, 1.47, 50.63], [-7.47, 3.93, 50.6], [-11.13, 1.25, 50.63], [-4.82, 4.15, 50.59], [-4.83, 0.59, 48.46], [-7.47, 0.37, 48.45], [-11.12, -2.31, 48.42], [-8.51, -2.1, 48.42], [-4.91, 4.14, 46.28], [-11.07, 1.26, 46.25], [-7.53, 3.92, 46.28], [-8.42, 1.48, 46.24], [-8.43, 5.04, 44.11], [-11.07, -2.3, 44.1], [-7.52, 0.36, 44.07], [-4.91, 0.58, 44.07], [-8.52, 1.5, 41.93], [-7.45, 3.97, 41.88], [-11.14, 1.26, 41.94], [-4.81, 4.12, 41.89], [-4.88, 0.58, 39.77], [-7.63, 0.72, 39.57], [-11.02, -2.32, 39.76], [-8.44, -1.94, 39.73], [-4.83, 4.06, 37.61], [-3.34, -0.77, 38.16], [-7.28, 3.51, 38.18], [-8.28, 1.45, 37.14]], "relaxed_positions_A": [[-12.34, 2.37, 7.43], [-10.28, 3.56, 8.93], [-10.28, 1.19, 10.76], [-12.34, 2.37, 12.61], [-12.34, 0.0, 14.38], [-10.28, 1.19, 17.37], [-12.34, 2.37, 18.87], [-12.34, 0.0, 20.68], [-10.28, 1.19, 22.53], [-12.34, 2.37, 24.3], [-12.34, 0.0, 27.29], [-10.28, 1.19, 28.79], [-12.32, 2.38, 30.64], [-8.22, -0.01, 32.51], [-10.33, 1.15, 34.24], [-8.22, 2.37, 7.43], [-6.17, 3.56, 8.93], [-6.16, 1.19, 10.76], [-8.23, 2.37, 12.61], [-8.23, 0.0, 14.38], [-6.17, 1.19, 17.37], [-8.23, 2.37, 18.87], [-8.23, 0.0, 20.68], [-6.17, 1.19, 22.53], [-8.23, 2.37, 24.3], [-8.23, 0.0, 27.29], [-6.17, 1.19, 28.79], [-8.23, 2.36, 30.65], [-4.12, 0.02, 32.41], [-6.12, 1.17, 34.24], [-10.28, -1.19, 7.43], [-8.22, -0.0, 8.93], [-8.22, 4.75, 10.76], [-10.28, -1.19, 12.61], [-10.28, 3.56, 14.38], [-8.23, 4.75, 17.37], [-10.28, -1.19, 18.87], [-10.28, 3.56, 20.68], [-8.23, 4.75, 22.53], [-10.28, -1.19, 24.3], [-10.28, 3.56, 27.29], [-8.23, 4.75, 28.79], [-10.27, -1.21, 30.63], [-6.17, 3.57, 32.49], [-8.22, 4.73, 34.3], [-4.11, 2.37, 7.43], [-2.05, 3.56, 8.93], [-2.05, 1.19, 10.76], [-4.11, 2.37, 12.61], [-4.11, 0.0, 14.38], [-2.06, 1.19, 17.37], [-4.11, 2.37, 18.87], [-4.11, 0.0, 20.68], [-2.06, 1.19, 22.53], [-4.11, 2.37, 24.3], [-4.11, 0.0, 27.29], [-2.06, 1.19, 28.79], [-4.13, 2.39, 30.61], [-0.01, 7.12, 32.46], [-2.09, 1.22, 34.18], [-6.17, -1.19, 7.43], [-4.11, -0.0, 8.93], [-4.11, 4.75, 10.76], [-6.17, -1.19, 12.61], [-6.17, 3.56, 14.38], [-4.11, 4.75, 17.37], [-6.17, -1.19, 18.87], [-6.17, 3.56, 20.68], [-4.11, 4.75, 22.53], [-6.17, -1.19, 24.3], [-6.17, 3.56, 27.29], [-4.11, 4.75, 28.79], [-6.19, -1.2, 30.63], [-2.05, 3.57, 32.42], [-4.07, 4.78, 34.19], [-14.39, -1.19, 7.43], [-12.34, -0.0, 8.93], [-12.33, -2.37, 10.76], [-14.4, -1.19, 12.61], [-14.4, -3.56, 14.38], [-12.34, -2.37, 17.37], [0.0, 2.37, 18.87], [-14.4, -3.56, 20.68], [-12.34, -2.37, 22.53], [-14.4, -1.19, 24.3], [-14.4, -3.56, 27.29], [-12.34, -2.37, 28.79], [-0.0, 2.36, 30.6], [-10.29, 3.54, 32.47], [-12.37, -2.41, 34.21], [-2.05, 5.94, 7.43], [-14.39, 3.56, 8.93], [-14.39, 1.19, 10.76], [-2.06, 5.94, 12.61], [-2.06, 3.56, 14.38], [-14.4, 1.19, 17.37], [-2.06, 5.94, 18.87], [-2.06, 3.56, 20.68], [-14.4, 1.19, 22.53], [-2.06, 5.94, 24.3], [-2.06, 3.56, 27.29], [0.0, 4.75, 28.79], [-2.06, 5.94, 30.58], [-12.35, -0.03, 32.45], [-0.0, 4.72, 34.22], [-1.27, 6.7, 59.78], [-0.12, 1.62, 58.66], [-3.48, 6.26, 58.72], [-11.95, -1.27, 59.26], [-12.14, 2.32, 57.13], [-0.52, 5.95, 57.4], [-3.92, 2.92, 57.1], [-1.33, 3.33, 57.07], [-12.09, -1.23, 54.99], [-3.84, -0.54, 54.94], [-0.3, 2.16, 54.99], [-1.19, -0.29, 54.97], [-1.21, 3.26, 52.82], [-3.86, 3.04, 52.81], [-0.31, 5.7, 52.78], [-12.09, 2.36, 52.78], [-1.3, -0.31, 50.64], [-0.26, 2.15, 50.61], [-3.91, -0.53, 50.64], [-12.01, -1.19, 50.6], [-12.01, 2.37, 48.47], [-0.26, 5.71, 48.47], [-3.91, 3.03, 48.43], [-1.3, 3.25, 48.43], [-12.1, -1.2, 46.3], [-3.86, -0.52, 46.26], [-0.31, 2.14, 46.29], [-1.21, 6.82, 46.25], [-1.21, 3.26, 44.12], [-3.86, 3.04, 44.12], [-0.31, 5.7, 44.08], [-12.09, 2.36, 44.08], [-1.33, -0.27, 41.97], [-0.23, 2.19, 41.88], [-3.95, -0.55, 41.95], [-11.99, -1.19, 41.92], [-12.09, 2.43, 39.84], [-0.48, 6.02, 39.63], [-3.86, 2.98, 39.75], [-1.27, 3.38, 39.75], [-12.03, -1.17, 37.67], [-10.59, 1.1, 38.19], [-0.06, 1.7, 38.21], [-1.0, 6.73, 37.2], [-8.47, 1.36, 59.78], [-7.32, 3.4, 58.66], [-10.68, 0.92, 58.72], [-4.75, 4.07, 59.26], [-4.94, 0.54, 57.13], [-7.71, 0.61, 57.4], [-11.12, -2.42, 57.1], [-8.53, -2.01, 57.07], [-4.89, 4.12, 54.99], [-11.04, 1.24, 54.94], [-7.5, 3.95, 54.99], [-8.39, 1.49, 54.97], [-8.41, 5.04, 52.82], [-11.06, -2.3, 52.81], [-7.51, 0.36, 52.78], [-4.9, 0.58, 52.78], [-8.5, 1.47, 50.64], [-7.46, 3.93, 50.61], [-11.11, 1.25, 50.64], [-4.81, 4.15, 50.6], [-4.81, 0.59, 48.47], [-7.46, 0.37, 48.47], [-11.11, -2.31, 48.43], [-8.5, -2.09, 48.43], [-4.9, 4.14, 46.3], [-11.06, 1.26, 46.26], [-7.51, 3.92, 46.29], [-8.41, 1.48, 46.25], [-8.41, 5.04, 44.12], [-11.06, -2.3, 44.12], [-7.51, 0.36, 44.08], [-4.9, 0.58, 44.08], [-8.51, 1.49, 41.95], [-7.45, 3.97, 41.88], [-11.13, 1.26, 41.95], [-4.8, 4.12, 41.91], [-4.87, 0.58, 39.79], [-7.65, 0.7, 39.57], [-11.03, -2.31, 39.76], [-8.44, -1.94, 39.74], [-4.82, 4.09, 37.63], [-3.34, -0.77, 38.15], [-7.28, 3.53, 38.14], [-8.28, 1.44, 37.17]], "largest_force_eV_per_A": 0.031}, "notes_on_the_results": {"warnings": ["The slab of Sb₂TeSe₂ carries a field, by which its levels are put 0.63 eV lower at the interface than in its middle. The values are less sure for that.", "In the slab of Sb₂TeSe₂, the elements' potentials have shifted from the bulk's by amounts that differ by 0.33 eV, and their mean places its edges.", "Alone, the slab of Sb₂TeSe₂ has states deep in its gap, as a face that isn't fully reconstructed does. Its bare levels, the dipole and the work may therefore be far from a real surface's, and so may the line-up where the crystals hardly bond.", "Spin–orbit coupling may close or invert Sb₂TeSe₂'s gap, so its edges may be out by a few tenths of an eV.", "In r²SCAN's narrower gaps the two crystals' bands overlap, so charge that passes between them may make the offsets too small.", "The comparison with measurements had no search of the whole zone, and took every spin–orbit shift from r²SCAN, so it doesn't test how the edges of Sb₂TeSe₂ are found here."], "why_null": "Values of bare_ionisation_energy_eV and bare_electron_affinity_eV that aren't known to be sound are left out."}, "run_times": ["structure search with the learned potential PET-MAD and D3 (193 atoms): 266 s on 16 vCPUs (AMD EPYC).", "r²SCAN+rVV10 potentials and edges of a bulk crystal in our DFT code, 2 runs (5 to 8 atoms): 6 to 7 s each on 16 vCPUs (AMD EPYC).", "HSE06 band edges of a bulk crystal in our DFT code, 2 runs (5 to 8 atoms): 14 to 21 s each on 16 vCPUs (AMD EPYC, Intel Xeon).", "r²SCAN+rVV10 relaxation of a slab in our DFT code, 3 runs (88 to 193 atoms): 104 to 655 s each on 16 vCPUs (AMD EPYC).", "r²SCAN+rVV10 single point of a slab in our DFT code, 3 runs (88 to 193 atoms): 138 to 577 s each on 16 vCPUs (AMD EPYC).", "HSE06 band edges of Sb₂TeSe₂, at listed points and over the zone, in our DFT code (5 atoms): 22 s on 16 vCPUs (Intel Xeon).", "HSE06 band edges of Sb₂TeSe₂ over the zone, without and with spin–orbit coupling, each started from r²SCAN, in our DFT code (5 atoms): 251 s on 16 vCPUs (Intel Xeon).", "HSE06 band edges of AgInSe₂, at listed points and over the zone, in our DFT code (8 atoms): 24 s on 16 vCPUs (AMD EPYC)."]}